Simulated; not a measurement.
{"material": "Pnma Cr₃C₂(001) on F-43m AlSb(100)", "family": "metals on semiconductors and insulators", "design": {"substrate": "AlSb", "film": "Cr3C2", "fit": 1}, "method": "One abrupt interface between two stoichiometric slabs in vacuum, at 0 K, with the film strained to the substrate. Indices are on the axes of each space group's standard setting. Each crystal was relaxed beforehand in r²SCAN+rVV10 in VASP. The learned potential PET-MAD ranked its faces and endings, and with D3 chose the arrangement, and but for magnetic metals and some other magnets set the film's thinning and inner displacements and each slab's far face, which DFT holds as they are. r²SCAN+rVV10 in our DFT code (PAW, 480 eV, dipole correction) relaxed up to 6 Å on each side of the interface, and the same atoms of each slab alone, for up to three pairs of endings. The values are those of the pair with the highest work of separation less the cost of its two cuts, which is the potential's less what the bare slabs gain in DFT. Band edges are those of the unstrained bulk crystals in HSE06, plus any spin–orbit shift from r²SCAN in VASP, lined up by the atoms' potentials in each slab's middle, and followed to the interface along any field there.", "check_against_measurements": {"summary": "The barriers were compared with published measurements on 249 pairs, whatever face was measured and with a pair's two barriers related by its measured gap, and were 0.45 eV off for electrons and 0.53 for holes (root mean square), with the largest misses on wide gaps. Their differences between two substrates under one metal beat predicting none, though for electrons only narrowly without the gaps of over 5 eV, but those between two metals on one substrate didn't: they were 0.44 eV off against 0.38, though 70% of those measured at 0.2 eV or more had the right sign. The works were compared with those of 62 pairs, mostly from liquid drops on ceramics or glass and then raised by 28% (the median by which the solid metals' calculated surface energies exceed their liquids' measured surface tensions), and were 0.76 J/m² too high on average, most of all on nitrides, SiC and diamond, and their differences were worse than predicting none (1.04 against 0.54 J/m²). The dipole is unchecked. Where two metals' barriers were calculated to differ by 0.65 eV or more, the measured difference was typically a third of that, so a ranking of metals is the calculation's, and may not hold in real contacts. The 25 electron barriers that were calculated at 0.6 eV or less, with 1.5 eV or more for holes, were 0.5 eV too low on average. About a fifth of the library was added after this comparison: most of its magnets, ordered alloys and semimetals, every crystal of over 24 atoms, and those with Pr, Nd or a noble gas. Eleven electron barriers with those metals, seven of them Cr's, were then 0.77 eV off, or 0.43 without Cr on BN, which was 2.2 eV too low. Three more were stopped unfinished.", "properties": {"electron barrier": {"bar": "missed, with an error in a change of substrate of 0.63 eV, against a bar of 0.40 and 1.31 for predicting no change", "least_change_taken_as_resolved": "0.65 eV"}, "hole barrier": {"bar": "missed, with an error in a change of substrate of 0.80 eV, against a bar of 0.40 and 1.71 for predicting no change", "least_change_taken_as_resolved": "0.8 eV"}}, "failed": {"a barrier's change between two metals on one substrate": "an error of 0.44 eV, against a bar of 0.40 and 0.38 for predicting no change", "work of separation": "an error in a change of 1.04 J/m², against a bar of 0.45 and 0.54 for predicting no change"}}, "known_limit": "Against measurements of liquid metals on crystals with a gap, this method's works of separation did worse than predicting no change. They are those of ideal, clean faces, and can be many times the measured ones, above all on diamond, SiC and nitrides. Our DFT code often warns that a k-mesh, which is shifted off Γ, lacks the crystal's symmetry. For 107 bulk crystals with that warning, the HSE06 gaps were within 0.1 eV of VASP's. Its effect on the slabs is untested.", "warnings": ["Cr₃C₂ is taken to have no magnetic order, and so has no spin here, whether or not r²SCAN would give it a moment.", "Nothing tests how far the two crystals would react in time, or whether this interface could be grown. Other faces, endings or oxygen contents can give very different values."], "caution": "Some of these results are doubtful; see the notes after them.", "substrate": {"formula": "AlSb", "space_group": "F-43m", "lattice_lengths_A": [6.165, 6.165, 6.165], "face": "(100)", "cells_in_the_ending": 2, "outer_planes_before_relaxing": "Al, Sb₂ at 1.5 Å", "on_the_relaxed_bare_face": "each element's outermost atom lies at a depth of 0.0 Å for Sb and 0.4 Å for Al", "hse06_gap_eV": 1.55, "r2scan_rvv10_gap_without_spin_orbit_coupling_eV": 1.45, "spin_orbit_coupling_included": true, "bare_ionisation_energy_eV": 5.19, "bare_electron_affinity_eV": 3.64}, "film": {"formula": "Cr3C2", "space_group": "Pnma", "lattice_lengths_A": [5.432, 2.79, 11.383], "face": "(001)", "cells_in_the_ending": 1, "outer_planes_before_relaxing": "Cr, CrC at 0.4 Å, CrC at 1.8 Å, Cr at 2.2 Å", "on_the_relaxed_bare_face": "each element's outermost atom lies at a depth of 0.0 Å for Cr and 0.4 Å for C", "note": "The lattice lengths are the unstrained crystal's, and the bare levels the strained film's.", "bare_work_function_eV": 4.77}, "fit": "5 cells of Cr₃C₂(001) on 4 of AlSb(100), with [1-10] along [001], in 76.0 Å² and 164 atoms; the film is strained by +1.5% and −1.2% in the plane and −0.1% along its normal", "values": {"electron_barrier_eV": 0.79, "hole_barrier_eV": 0.77, "work_of_separation_J_per_m2": 2.25, "shortest_distance_across_A": 2.15, "interface_dipole_eV": 0.35}, "standard_errors": {"work_of_separation_J_per_m2": 0.14, "electron_barrier_eV": 0.17, "hole_barrier_eV": 0.17, "interface_dipole_eV": 0.4, "shortest_distance_across_A": 0.02}, "definitions": {"electron_barrier_eV": "The substrate's conduction edge less the Fermi level.", "hole_barrier_eV": "The Fermi level less the substrate's valence edge.", "work_of_separation_J_per_m2": "The energy to part the interface into two relaxed slabs, with the film still strained.", "shortest_distance_across_A": "The shortest distance between an atom of the substrate and one of the film.", "interface_dipole_eV": "How far joining raises the film's levels against the substrate's, from where a common vacuum level puts them.", "standard_errors": "Rough allowances for tied endings, a field in a slab, charge in r²SCAN's bands or a semimetal's gap on the k-mesh. They aren't statistical, and leave out the method's own error."}, "search": ["the learned potential PET-MAD, with D3's dispersion, relaxed 64 placings of 4 pairs of endings, and has a work of separation of 2.12 J/m² for this one", "AlSb(100) is made neutral by a partly filled outer plane, and ends, before relaxing and in 2 cells of its face, in Al, Sb₂ at 1.5 Å", "Cr₃C₂ ends, before relaxing and in one cell of its face, in Cr, CrC at 0.4 Å, CrC at 1.8 Å, Cr at 2.2 Å"], "other_endings": ["in the same DFT with AlSb ending in Sb, Al₂ at 1.5 Å, which ranks 0.02 J/m² behind: electron barrier 1.13 eV, hole barrier 0.43 eV, dipole −0.46 eV and work of separation 2.54 J/m², with a bare ionisation energy of 5.66 eV for AlSb and C–Al nearest across (its joined cell's furthest atom, of Sb, moved 1.64 Å; less sure, for a field in a slab, states deep in a bare slab's gap and a rearranged joined cell)", "in the same DFT with AlSb ending in Sb, Al₂ at 1.5 Å and Cr₃C₂ ending in CrC, CrC at 0.9 Å, Cr at 2.3 Å, CrC at 2.7 Å, which ranks 0.76 J/m² behind: electron barrier 1.11 eV, hole barrier 0.45 eV, dipole −0.95 eV and work of separation 1.80 J/m², with a bare ionisation energy of 5.66 eV for AlSb, a bare work function of 4.26 eV for Cr₃C₂ and C–Al nearest across (its joined cell's furthest atom, of Sb, moved 1.92 Å; less sure, for a field in a slab, states deep in a bare slab's gap and a rearranged joined cell)", "another pair of endings ties with the first, in this ranking or in the potential's alone, so its values could have come first"], "bonding": "shortest distance across 2.15 Å (C–Al, the film's atom first); contacts within 1.17 times their covalent radii and 0.7 Å of both atoms' shortest: C–Al 1.3 per nm² at 2.15 Å, Cr–Al 7.9 per nm² at 2.44–2.69 Å, Cr–Sb 14.5 per nm² at 2.55–3.05 Å", "structure": {"cell_A": [[4.359, 4.359, 0.0], [-8.719, 8.719, 0.0], [0.0, 0.0, 48.0]], "symbols": "Al Sb Sb Al Al Sb Sb Al Al Sb Sb Al Al Sb Sb Al Al Sb Sb Al Al Sb Sb Al Al Sb Sb Al Al Sb Sb Al Al Sb Sb Al Al Sb Sb Al Al Sb Sb Al Al Sb Sb Al Al Sb Sb Al Al Sb Sb Al Al Sb Sb Al Al Sb Sb Al C Cr Cr C Cr Cr C C Cr Cr C Cr Cr C Cr Cr C C Cr Cr C Cr Cr C Cr Cr C C Cr Cr C Cr Cr C Cr Cr C C Cr Cr C Cr Cr C Cr Cr C C Cr Cr C Cr Cr C Cr Cr C C Cr Cr C Cr Cr C Cr Cr C C Cr Cr C Cr Cr C Cr Cr C C Cr Cr C Cr Cr C Cr Cr C C Cr Cr C Cr Cr C Cr Cr C C Cr Cr", "substrate_atoms": 64, "positions_from_the_learned_potential_A": [[0.01, 0.04, 7.96], [1.92, 4.37, 7.22], [-1.9, 4.37, 7.22], [-6.52, 10.91, 8.8], [-2.18, 2.19, 8.8], [0.01, 2.14, 10.39], [0.01, 6.58, 10.4], [-0.0, 0.0, 11.93], [-0.0, 4.36, 11.93], [2.18, 4.36, 13.47], [-2.18, 4.36, 13.47], [2.18, 2.18, 15.02], [-2.18, 2.18, 15.02], [0.0, 2.18, 16.56], [0.0, 6.54, 16.56], [0.0, 0.0, 18.1], [0.0, 4.36, 18.1], [2.18, 4.36, 19.64], [-2.18, 4.36, 19.64], [2.18, 2.18, 21.18], [-2.18, 2.18, 21.18], [0.0, 2.18, 22.72], [0.0, 6.54, 22.72], [0.0, 0.0, 24.26], [0.0, 4.36, 24.26], [2.15, 4.18, 25.8], [-2.19, 4.31, 25.74], [-6.56, 10.81, 27.55], [2.03, 6.43, 27.16], [-0.32, 1.85, 28.88], [-0.08, 6.51, 28.73], [-1.74, 4.36, 29.08], [-4.35, 4.4, 7.96], [-2.44, 8.73, 7.22], [-6.26, 8.73, 7.22], [-2.16, 6.55, 8.8], [-6.54, 6.55, 8.8], [-4.35, 6.5, 10.39], [-4.35, 10.94, 10.4], [-4.36, 4.36, 11.93], [-4.36, 8.72, 11.93], [-2.18, 8.72, 13.47], [-6.54, 8.72, 13.47], [-2.18, 6.54, 15.02], [-6.54, 6.54, 15.02], [-4.36, 6.54, 16.56], [-4.36, 10.9, 16.56], [-4.36, 4.36, 18.1], [-4.36, 8.72, 18.1], [-2.18, 8.72, 19.64], [-6.54, 8.72, 19.64], [-2.18, 6.54, 21.18], [-6.54, 6.54, 21.18], [-4.36, 6.54, 22.72], [-4.36, 10.9, 22.72], [0.0, 8.72, 24.26], [-4.36, 8.72, 24.26], [-2.18, 8.87, 25.81], [-6.5, 8.71, 25.86], [-2.16, 6.58, 27.1], [-6.39, 6.61, 27.54], [-4.0, 6.54, 29.01], [-4.26, 11.65, 28.91], [-5.19, 9.06, 29.69], [-2.33, 4.08, 40.78], [1.17, 6.7, 40.61], [-0.7, 3.17, 40.25], [-0.57, 7.57, 40.09], [-2.64, 3.98, 38.69], [0.18, 6.37, 38.5], [-0.86, 3.12, 38.26], [0.28, 7.86, 37.13], [-0.78, 4.6, 36.91], [-2.35, 2.63, 36.53], [-0.18, 3.35, 35.38], [-0.0, 7.76, 35.1], [-1.72, 4.29, 34.56], [1.59, 6.84, 34.34], [0.27, 3.5, 33.12], [-3.36, 3.75, 32.78], [-1.45, 4.38, 32.47], [0.82, 6.6, 31.6], [-1.61, 2.88, 31.21], [-0.89, 7.45, 31.07], [-3.2, 6.7, 40.78], [-4.06, 4.96, 40.61], [-1.57, 5.79, 40.25], [-5.81, 5.83, 40.09], [-3.51, 6.6, 38.69], [-0.69, 8.99, 38.5], [-1.74, 5.73, 38.26], [-4.95, 6.12, 37.13], [-1.65, 7.22, 36.91], [-3.22, 5.24, 36.53], [-1.05, 5.96, 35.38], [-5.24, 6.02, 35.11], [-2.6, 6.9, 34.57], [-3.65, 5.1, 34.34], [-0.61, 6.11, 33.12], [-4.27, 6.38, 32.78], [-2.35, 6.99, 32.52], [-4.49, 4.81, 31.6], [-2.56, 5.5, 31.2], [-1.74, 10.07, 31.0], [-4.07, 9.32, 40.78], [-4.93, 7.58, 40.61], [-2.44, 8.41, 40.25], [-6.68, 8.45, 40.09], [-4.38, 9.21, 38.69], [-5.92, 7.24, 38.5], [-2.61, 8.35, 38.26], [-5.82, 8.73, 37.13], [-2.52, 9.83, 36.91], [-4.1, 7.86, 36.53], [-1.92, 8.58, 35.38], [-6.11, 8.64, 35.11], [-3.49, 9.51, 34.59], [-4.53, 7.71, 34.33], [-1.48, 8.75, 33.16], [-5.11, 8.95, 32.76], [-3.19, 9.58, 32.55], [-5.35, 7.47, 31.51], [-3.28, 8.1, 31.19], [-7.07, 8.33, 31.11], [-4.94, 11.93, 40.78], [-5.8, 10.19, 40.61], [-3.31, 11.02, 40.25], [1.17, 2.34, 40.09], [-5.25, 11.83, 38.69], [-6.8, 9.86, 38.5], [-3.48, 10.97, 38.26], [2.03, 2.63, 37.13], [-7.76, 8.09, 36.91], [-4.97, 10.47, 36.53], [-2.8, 11.19, 35.38], [1.74, 2.54, 35.1], [-4.37, 12.13, 34.58], [-5.42, 10.32, 34.31], [-6.72, 6.98, 33.15], [2.72, 2.86, 32.75], [-4.12, 12.22, 32.57], [-6.1, 10.05, 31.41], [-4.18, 10.7, 31.32], [0.89, 2.25, 31.12], [-1.46, 1.47, 40.78], [2.04, 4.09, 40.61], [0.18, 0.56, 40.25], [0.3, 4.96, 40.09], [2.59, 5.73, 38.69], [1.05, 3.76, 38.5], [0.01, 0.5, 38.26], [1.15, 5.25, 37.13], [0.09, 1.98, 36.91], [2.88, 4.37, 36.53], [0.69, 0.73, 35.38], [0.87, 5.15, 35.1], [-0.85, 1.67, 34.56], [2.45, 4.22, 34.32], [-7.58, 9.59, 33.15], [1.88, 5.46, 32.76], [-0.6, 1.74, 32.49], [1.66, 3.98, 31.5], [3.63, 4.61, 31.17], [-0.01, 4.95, 31.02]], "relaxed_positions_A": [[0.01, 0.04, 7.96], [1.92, 4.37, 7.22], [-1.9, 4.37, 7.22], [-6.52, 10.91, 8.8], [-2.18, 2.19, 8.8], [0.01, 2.14, 10.39], [0.01, 6.58, 10.4], [0.0, 0.0, 11.93], [0.0, 4.36, 11.93], [2.18, 4.36, 13.47], [-2.18, 4.36, 13.47], [2.18, 2.18, 15.02], [-2.18, 2.18, 15.02], [0.0, 2.18, 16.56], [0.0, 6.54, 16.56], [0.0, 0.0, 18.1], [0.0, 4.36, 18.1], [2.18, 4.36, 19.64], [-2.18, 4.36, 19.64], [2.18, 2.18, 21.18], [-2.18, 2.18, 21.18], [0.0, 2.18, 22.72], [0.0, 6.54, 22.72], [0.0, 0.0, 24.26], [0.0, 4.36, 24.26], [2.15, 4.19, 25.82], [-2.19, 4.3, 25.73], [-6.55, 10.78, 27.59], [2.05, 6.44, 27.22], [-0.31, 1.8, 28.95], [-0.09, 6.49, 28.75], [-1.73, 4.35, 29.13], [-4.35, 4.4, 7.96], [-2.44, 8.73, 7.22], [-6.26, 8.73, 7.22], [-2.16, 6.55, 8.8], [-6.54, 6.55, 8.8], [-4.35, 6.5, 10.39], [-4.35, 10.94, 10.4], [-4.36, 4.36, 11.93], [-4.36, 8.72, 11.93], [-2.18, 8.72, 13.47], [-6.54, 8.72, 13.47], [-2.18, 6.54, 15.02], [-6.54, 6.54, 15.02], [-4.36, 6.54, 16.56], [-4.36, 10.9, 16.56], [-4.36, 4.36, 18.1], [-4.36, 8.72, 18.1], [-2.18, 8.72, 19.64], [-6.54, 8.72, 19.64], [-2.18, 6.54, 21.18], [-6.54, 6.54, 21.18], [-4.36, 6.54, 22.72], [-4.36, 10.9, 22.72], [0.0, 8.72, 24.26], [-4.36, 8.72, 24.26], [-2.17, 8.87, 25.83], [-6.5, 8.72, 25.84], [-2.17, 6.56, 27.11], [-6.32, 6.65, 27.56], [-3.96, 6.57, 29.06], [-4.22, 11.58, 28.94], [-5.19, 9.03, 29.79], [-2.34, 4.1, 40.83], [1.16, 6.72, 40.65], [-0.71, 3.2, 40.29], [-0.58, 7.59, 40.13], [-2.65, 4.0, 38.73], [0.17, 6.39, 38.54], [-0.88, 3.14, 38.31], [0.27, 7.88, 37.17], [-0.79, 4.62, 36.95], [-2.36, 2.65, 36.58], [-0.15, 3.38, 35.42], [0.0, 7.79, 35.15], [-1.71, 4.32, 34.62], [1.61, 6.88, 34.39], [0.24, 3.52, 33.15], [-3.37, 3.78, 32.85], [-1.48, 4.39, 32.52], [0.78, 6.6, 31.68], [-1.61, 2.9, 31.25], [-0.85, 7.49, 31.11], [-3.21, 6.72, 40.83], [-4.07, 4.98, 40.65], [-1.58, 5.81, 40.29], [-5.82, 5.85, 40.13], [-3.52, 6.62, 38.73], [-0.7, 9.01, 38.54], [-1.75, 5.75, 38.31], [-4.96, 6.14, 37.17], [-1.66, 7.24, 36.95], [-3.23, 5.26, 36.58], [-1.02, 6.0, 35.42], [-5.24, 6.04, 35.15], [-2.6, 6.92, 34.62], [-3.63, 5.13, 34.38], [-0.65, 6.12, 33.14], [-4.27, 6.41, 32.84], [-2.36, 7.0, 32.57], [-4.5, 4.85, 31.65], [-2.57, 5.5, 31.25], [-1.75, 10.11, 31.07], [-4.08, 9.34, 40.83], [-4.94, 7.6, 40.65], [-2.45, 8.43, 40.29], [-6.69, 8.47, 40.13], [-4.39, 9.23, 38.73], [-5.93, 7.27, 38.54], [-2.62, 8.37, 38.31], [-5.83, 8.75, 37.17], [-2.53, 9.85, 36.95], [-4.11, 7.88, 36.58], [-1.91, 8.61, 35.42], [-6.11, 8.66, 35.16], [-3.48, 9.54, 34.63], [-4.52, 7.74, 34.36], [-1.51, 8.75, 33.17], [-5.13, 8.97, 32.84], [-3.22, 9.59, 32.59], [-5.36, 7.51, 31.52], [-3.3, 8.1, 31.25], [-7.11, 8.37, 31.15], [-4.95, 11.95, 40.83], [-5.81, 10.21, 40.65], [-3.32, 11.04, 40.29], [1.16, 2.36, 40.13], [-5.27, 11.85, 38.73], [-6.81, 9.88, 38.54], [-3.49, 10.99, 38.31], [2.02, 2.65, 37.17], [-7.77, 8.11, 36.95], [-4.98, 10.49, 36.58], [-2.78, 11.22, 35.42], [1.74, 2.56, 35.15], [-4.35, 12.16, 34.62], [-5.41, 10.34, 34.35], [-6.73, 7.0, 33.16], [2.73, 2.87, 32.82], [-4.13, 12.24, 32.59], [-6.11, 10.08, 31.43], [-4.19, 10.71, 31.34], [0.88, 2.27, 31.19], [-1.47, 1.49, 40.83], [2.03, 4.11, 40.65], [0.17, 0.58, 40.29], [0.29, 4.98, 40.13], [2.58, 5.75, 38.73], [1.04, 3.78, 38.54], [-0.0, 0.52, 38.31], [1.14, 5.27, 37.17], [0.08, 2.0, 36.95], [2.87, 4.39, 36.58], [0.71, 0.76, 35.43], [0.88, 5.18, 35.14], [-0.84, 1.7, 34.61], [2.47, 4.25, 34.37], [-7.58, 9.61, 33.16], [1.88, 5.5, 32.84], [-0.61, 1.77, 32.55], [1.64, 3.99, 31.57], [3.58, 4.66, 31.2], [0.04, 4.94, 31.06]], "largest_force_eV_per_A": 0.038}, "notes_on_the_results": {"warnings": ["Alone, the slab of AlSb has states deep in its gap, as a face that isn't fully reconstructed does. Its bare levels, the dipole and the work may therefore be far from a real surface's, and so may the line-up where the crystals hardly bond.", "The joined cell has rearranged, moving an atom of Al in AlSb by 2.2 Å, and another search could end elsewhere.", "Alone, the slab of AlSb has rearranged, moving an atom of Al by 1.8 Å. Its bare levels are that slab's, and the work is measured against it."]}, "run_times": ["structure search with the learned potential PET-MAD and D3 (164 atoms): 420 s on 16 vCPUs (AMD EPYC).", "r²SCAN+rVV10 potentials and edges of a bulk crystal in our DFT code (2 atoms): 8 s on 16 vCPUs (AMD EPYC).", "HSE06 band edges of a bulk crystal in our DFT code (2 atoms): 15 s on 16 vCPUs (AMD EPYC).", "r²SCAN+rVV10 relaxation of a slab in our DFT code, 7 runs (64 to 164 atoms): 58 to 1,627 s each on 16 vCPUs (AMD EPYC, Intel Xeon).", "r²SCAN+rVV10 single point of a slab in our DFT code, 7 runs (64 to 164 atoms): 100 to 891 s each on 16 vCPUs (AMD EPYC, Intel Xeon)."]}